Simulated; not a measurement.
{"material": "Pnnm Pd₂B(010) on Pm-3m RbHgF₃(110)", "family": "metals on semiconductors and insulators", "design": {"substrate": "RbHgF3", "film": "Pd2B", "fit": 1}, "method": "One abrupt interface between two stoichiometric slabs in vacuum, at 0 K, with the film strained to the substrate. Indices are on the axes of each space group's standard setting. Each crystal was relaxed beforehand in r²SCAN+rVV10 in VASP. The learned potential PET-MAD ranked its faces and endings, and with D3 chose the arrangement, and but for magnetic metals and some other magnets set the film's thinning and inner displacements and each slab's far face, which DFT holds as they are. r²SCAN+rVV10 in our DFT code (PAW, 480 eV, dipole correction) relaxed up to 6 Å on each side of the interface, and the same atoms of each slab alone, for up to three pairs of endings. The values are those of the pair with the highest work of separation less the cost of its two cuts, which is the potential's less what the bare slabs gain in DFT. Band edges are those of the unstrained bulk crystals in HSE06, plus any spin–orbit shift from r²SCAN in VASP, lined up by the atoms' potentials in each slab's middle, and followed to the interface along any field there.", "check_against_measurements": {"summary": "The barriers were compared with published measurements on 249 pairs, whatever face was measured and with a pair's two barriers related by its measured gap, and were 0.45 eV off for electrons and 0.53 for holes (root mean square), with the largest misses on wide gaps. Their differences between two substrates under one metal beat predicting none, though for electrons only narrowly without the gaps of over 5 eV, but those between two metals on one substrate didn't: they were 0.44 eV off against 0.38, though 70% of those measured at 0.2 eV or more had the right sign. The works were compared with those of 62 pairs, mostly from liquid drops on ceramics or glass and then raised by 28% (the median by which the solid metals' calculated surface energies exceed their liquids' measured surface tensions), and were 0.76 J/m² too high on average, most of all on nitrides, SiC and diamond, and their differences were worse than predicting none (1.04 against 0.54 J/m²). The dipole is unchecked. Where two metals' barriers were calculated to differ by 0.65 eV or more, the measured difference was typically a third of that, so a ranking of metals is the calculation's, and may not hold in real contacts. The 25 electron barriers that were calculated at 0.6 eV or less, with 1.5 eV or more for holes, were 0.5 eV too low on average. About a fifth of the library was added after this comparison: most of its magnets, ordered alloys and semimetals, every crystal of over 24 atoms, and those with Pr, Nd or a noble gas. Eleven electron barriers with those metals, seven of them Cr's, were then 0.77 eV off, or 0.43 without Cr on BN, which was 2.2 eV too low. Three more were stopped unfinished.", "properties": {"electron barrier": {"bar": "missed, with an error in a change of substrate of 0.63 eV, against a bar of 0.40 and 1.31 for predicting no change", "least_change_taken_as_resolved": "0.65 eV"}, "hole barrier": {"bar": "missed, with an error in a change of substrate of 0.80 eV, against a bar of 0.40 and 1.71 for predicting no change", "least_change_taken_as_resolved": "0.8 eV"}}, "failed": {"a barrier's change between two metals on one substrate": "an error of 0.44 eV, against a bar of 0.40 and 0.38 for predicting no change", "work of separation": "an error in a change of 1.04 J/m², against a bar of 0.45 and 0.54 for predicting no change"}}, "known_limit": "Against measurements of liquid metals on crystals with a gap, this method's works of separation did worse than predicting no change. They are those of ideal, clean faces, and can be many times the measured ones, above all on diamond, SiC and nitrides.", "warnings": ["Nothing tests how far the two crystals would react in time, or whether this interface could be grown. Other faces, endings or oxygen contents can give very different values."], "caution": "Some of these results are doubtful; see the notes after them.", "substrate": {"formula": "RbHgF3", "space_group": "Pm-3m", "lattice_lengths_A": [4.53, 4.53, 4.53], "face": "(110)", "cells_in_the_ending": 1, "outer_planes_before_relaxing": "F, RbHgF at 1.6 Å (the cut goes through a plane of F₂, and leaves it partly filled, with F)", "on_the_relaxed_bare_face": "each element's outermost atom lies at a depth of 0.0 Å for F, 1.1 Å for Hg and 1.3 Å for Rb", "hse06_gap_eV": 2.22, "r2scan_rvv10_gap_without_spin_orbit_coupling_eV": 1.08, "spin_orbit_coupling_included": true, "bare_ionisation_energy_eV": 7.32, "bare_electron_affinity_eV": 5.09}, "film": {"formula": "Pd2B", "space_group": "Pnnm", "lattice_lengths_A": [4.702, 5.133, 3.137], "face": "(010)", "cells_in_the_ending": 1, "outer_planes_before_relaxing": "Pd, B at 0.8 Å, Pd at 1.6 Å, Pd at 2.6 Å", "on_the_relaxed_bare_face": "each element's outermost atom lies at a depth of 0.0 Å for Pd and 0.6 Å for B", "note": "The lattice lengths are the unstrained crystal's, and the bare levels the strained film's.", "bare_work_function_eV": 4.56}, "fit": "2 cells of Pd₂B(010) on 1 of RbHgF₃(110), with [100] along [001], in 29.0 Å² and 65 atoms; the film is strained by +2.1% and −3.7% in the plane and +1.9% along its normal", "values": {"electron_barrier_eV": 0.25, "hole_barrier_eV": 1.97, "work_of_separation_J_per_m2": 1.75, "shortest_distance_across_A": 1.39, "interface_dipole_eV": -0.78}, "standard_errors": {"electron_barrier_eV": 0.2, "hole_barrier_eV": 0.2, "interface_dipole_eV": 0.2}, "definitions": {"electron_barrier_eV": "The substrate's conduction edge less the Fermi level.", "hole_barrier_eV": "The Fermi level less the substrate's valence edge.", "work_of_separation_J_per_m2": "The energy to part the interface into two relaxed slabs, with the film still strained.", "shortest_distance_across_A": "The shortest distance between an atom of the substrate and one of the film.", "interface_dipole_eV": "How far joining raises the film's levels against the substrate's, from where a common vacuum level puts them.", "standard_errors": "Rough allowances for tied endings, a field in a slab, charge in r²SCAN's bands or a semimetal's gap on the k-mesh. They aren't statistical, and leave out the method's own error."}, "search": ["the learned potential PET-MAD, with D3's dispersion, relaxed 32 placings, and has a work of separation of 1.83 J/m² for this one", "RbHgF₃ ends, before relaxing and in one cell of its face, in F, RbHgF at 1.6 Å (the cut goes through a plane of F₂, and leaves it partly filled, with F)", "Pd₂B ends, before relaxing and in one cell of its face, in Pd, B at 0.8 Å, Pd at 1.6 Å, Pd at 2.6 Å"], "other_endings": [], "bonding": "shortest distance across 1.39 Å (B–F, the film's atom first); contacts within 1.17 times their covalent radii and 0.7 Å of both atoms' shortest: B–F 3.4 per nm² at 1.39 Å, Pd–F 3.4 per nm² at 2.26 Å, B–Hg 3.4 per nm² at 2.27 Å, Pd–Hg 3.4 per nm² at 2.87 Å, Pd–Rb 3.4 per nm² at 3.43 Å", "structure": {"cell_A": [[4.53, 0.0, 0.0], [0.0, 6.406, 0.0], [0.0, 0.0, 48.0]], "symbols": "F Rb Hg F F F Rb Hg F F F Rb Hg F F F Rb Hg F F F Rb Hg F F F Rb Hg F F F Rb Hg F F Pd B Pd Pd B Pd Pd B Pd Pd B Pd Pd B Pd Pd B Pd Pd B Pd Pd B Pd Pd B Pd Pd B Pd", "substrate_atoms": 35, "positions_from_the_learned_potential_A": [[2.26, 4.7, 6.76], [0.0, 5.85, 8.02], [2.27, 2.96, 7.89], [0.0, 2.86, 8.4], [2.27, 1.02, 8.79], [2.25, 4.53, 9.76], [4.52, 3.27, 11.19], [2.27, 0.03, 10.94], [0.0, 0.18, 11.07], [2.26, 4.8, 12.59], [2.26, 1.6, 12.59], [0.0, 0.0, 14.19], [2.26, 3.2, 14.19], [0.0, 3.2, 14.19], [2.26, 1.6, 15.79], [2.26, 4.8, 15.79], [0.0, 3.2, 17.39], [2.26, 0.0, 17.39], [0.0, 0.0, 17.39], [2.26, 4.8, 18.99], [2.26, 1.6, 18.99], [0.0, 0.0, 20.59], [2.26, 3.2, 20.59], [0.0, 3.2, 20.59], [2.26, 1.6, 22.2], [2.26, 4.8, 22.2], [0.07, 3.19, 23.64], [2.25, 6.37, 23.81], [4.52, 6.08, 23.71], [2.11, 5.15, 25.92], [2.27, 1.74, 25.13], [4.49, 0.62, 26.37], [2.24, 4.32, 27.95], [0.35, 3.05, 27.5], [1.91, 0.92, 28.5], [1.78, 5.71, 41.24], [2.89, 4.11, 40.58], [4.02, 5.71, 39.76], [1.75, 4.11, 38.75], [0.62, 5.71, 37.96], [4.05, 4.11, 37.12], [1.78, 5.71, 36.18], [2.9, 4.11, 35.35], [4.01, 5.71, 34.54], [1.74, 4.11, 33.59], [0.6, 5.72, 32.75], [4.06, 4.09, 31.97], [1.86, 5.73, 31.06], [2.87, 4.09, 30.15], [4.08, 5.69, 29.56], [1.78, 2.5, 41.24], [2.89, 0.9, 40.58], [4.02, 2.51, 39.76], [1.75, 0.9, 38.75], [0.62, 2.51, 37.96], [4.05, 0.9, 37.12], [1.78, 2.51, 36.18], [2.9, 0.91, 35.35], [4.01, 2.5, 34.54], [1.75, 0.9, 33.6], [0.62, 2.49, 32.76], [4.1, 0.91, 31.89], [1.87, 2.46, 31.06], [2.65, 0.91, 29.66], [4.04, 2.51, 29.48]], "relaxed_positions_A": [[2.26, 4.7, 6.76], [0.0, 5.85, 8.02], [2.27, 2.96, 7.89], [0.0, 2.86, 8.4], [2.27, 1.02, 8.79], [2.25, 4.53, 9.76], [4.52, 3.27, 11.19], [2.27, 0.03, 10.94], [0.0, 0.18, 11.07], [2.26, 4.8, 12.59], [2.26, 1.6, 12.59], [0.0, 0.0, 14.19], [2.26, 3.2, 14.19], [0.0, 3.2, 14.19], [2.26, 1.6, 15.79], [2.26, 4.8, 15.79], [0.0, 3.2, 17.39], [2.26, 0.0, 17.39], [0.0, 0.0, 17.39], [2.26, 4.8, 18.99], [2.26, 1.6, 18.99], [0.0, 0.0, 20.59], [2.26, 3.2, 20.59], [0.0, 3.2, 20.59], [2.26, 1.6, 22.2], [2.26, 4.8, 22.2], [0.04, 3.2, 23.7], [2.24, 6.36, 23.81], [4.5, 6.11, 23.66], [2.11, 5.15, 25.87], [2.25, 1.74, 25.11], [4.47, 0.6, 26.37], [2.16, 4.31, 27.95], [0.23, 3.08, 27.38], [1.94, 0.94, 28.52], [1.79, 5.71, 41.22], [2.91, 4.11, 40.56], [4.03, 5.71, 39.74], [1.76, 4.11, 38.73], [0.63, 5.71, 37.94], [4.06, 4.1, 37.1], [1.79, 5.71, 36.16], [2.91, 4.11, 35.33], [3.99, 5.71, 34.48], [1.74, 4.11, 33.56], [0.63, 5.72, 32.7], [4.11, 4.09, 31.9], [1.91, 5.72, 31.01], [2.9, 4.08, 30.08], [4.13, 5.68, 29.51], [1.79, 2.5, 41.22], [2.91, 0.9, 40.56], [4.03, 2.51, 39.74], [1.76, 0.9, 38.73], [0.63, 2.5, 37.94], [4.06, 0.9, 37.1], [1.79, 2.5, 36.16], [2.91, 0.9, 35.33], [3.99, 2.5, 34.49], [1.74, 0.89, 33.58], [0.64, 2.49, 32.73], [4.15, 0.91, 31.8], [1.93, 2.47, 31.06], [2.69, 0.93, 29.68], [4.12, 2.5, 29.47]], "largest_force_eV_per_A": 0.034}, "notes_on_the_results": {"warnings": ["RbHgF₃'s bare levels, and so the dipole, are those of its partly filled plane, and may be far from a real surface's. So may the line-up, where the crystals hardly bond.", "The Fermi level has reached r²SCAN's own conduction band, whose carriers hold it back, so the barriers are less sure. The edges are read just behind the relaxed atoms.", "The joined cell has rearranged, moving an atom of F in RbHgF₃ by 2.6 Å, and another search could end elsewhere.", "The crystals have begun to react or mix, and the values include that. These atoms have lost at least half of their shortest bonds to their own crystal, and are bonded to the other: 1 F of RbHgF₃ (from Hg to B)."]}, "run_times": ["structure search with the learned potential PET-MAD and D3 (65 atoms): 238 s on 16 vCPUs (AMD EPYC).", "r²SCAN+rVV10 potentials and edges of a bulk crystal in our DFT code (5 atoms): 4 s on 16 vCPUs (AMD EPYC).", "HSE06 band edges of a bulk crystal in our DFT code (5 atoms): 5 s on 16 vCPUs (AMD EPYC).", "r²SCAN+rVV10 relaxation of a slab in our DFT code, 3 runs (30 to 65 atoms): 43 to 714 s each on 16 vCPUs (Intel Xeon).", "r²SCAN+rVV10 single point of a slab in our DFT code, 3 runs (30 to 65 atoms): 44 to 280 s each on 16 vCPUs (Intel Xeon)."]}